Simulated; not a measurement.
{"property": "nucleation of a metal on a surface: a small cluster", "metal": "Fe", "atoms": 3, "substrate": "Si(111), with one H on each top Si atom", "series": ["Fe clusters on Si(111), with one H on each top Si atom, by the number of atoms", "Clusters of 3 atoms on Si(111), with one H on each top Si atom, by the metal", "Clusters of 3 Fe atoms, by the substrate"], "slab": "The slab was cut from the bulk crystal, with 3 bilayers and an H-capped back. The lowest bilayer and its H are held. Its cell has 72 atoms.", "method": "Plane-wave PAW DFT, with a dipole correction, a 2×2 k-mesh and 0.03 eV of Gaussian smearing, from which the energies are extrapolated to none. r²SCAN+rVV10 (cutoff 510 eV) chose the structures. PBEsol (510 eV) and rev-vdW-DF2 (510 eV) relaxed those again wherever they give a value, with no wider search. All are on r²SCAN+rVV10's lattice. In the DFT code each final energy had a search for lower electronic states with collinear spins, which doesn't try every magnetic order. There is no spin–orbit, zero-point or thermal term, and no vibrations were calculated. The free atom is in each method's lowest state, which needn't be the real atom's.", "search": "The learned potentials PET-MAD-S v1.6.0 and PET-OMat-S v1.0.0 (with D3) and a third one relaxed 594 random, grown and altered starts, some of them as deep as the lone adatom, and any that split or came within 4.3 Å of its periodic image was dropped. r²SCAN+rVV10 at 450 eV on a 1×1 k-mesh shifted off Γ began to relax 15 of their low structures, and went on with 7, of which 2 had the full settings. A potential also chose some of the relaxations' steps, but every structure here ends on DFT's own forces (at most 0.06 eV/Å, or 0.08 in the other relaxed methods). The lone adatom was relaxed from a structure that another search had found.", "definitions": "On the learned potentials most of this metal's clusters break bonds of this surface, so flat and heaped ones aren't compared. The energies are of the lowest structure that was met by relaxing clusters onto the surface, and include any reaction, so the binding against free atoms is only a lower bound. A positive binding is a gain.", "known_errors": "This method missed our own marks against measurements. In r²SCAN+rVV10, dimers' binding on metals had a median error of 47% (0.09 eV; always guessing the measured median gives 34%), too strong in 6 of 14, with the right sign in 10 of 11 changes over 0.1 eV. Lone atoms' binding, nearly all on metals, had a median error of 26% (0.53 eV; always guessing the measured median gives 15%), too strong in 21 of 26, with the right sign in 48 of 62 changes over 0.1 eV. Whether the flat cluster of six is the lower gave the observed wetting in 50 of 59 pairs, and wrongly said 'wets' in 9 and 'does not wet' in 0, while guessing that metals alone are wetted gets 50. No nitride, silica or passivated face was among these. A search of twice the effort from another seed, on 5 random pairs of this sort, ended over 0.1 eV lower for 3 of 10 structures and as much higher for 1 (by at most 0.6 eV, or 4% of that one's binding against free atoms).", "doubts": ["Some of these results are doubtful; see the notes after them."], "energies_eV": {"binding per atom, against lone adatoms": {"r²SCAN+rVV10": 0.12, "PBEsol": 0.33, "rev-vdW-DF2": 0.27}, "energy per atom over the bulk metal": {"r²SCAN+rVV10": 1.55, "PBEsol": 0.98, "rev-vdW-DF2": 1.43}, "binding per atom, against free atoms": {"r²SCAN+rVV10": 3.33, "PBEsol": 4.68, "rev-vdW-DF2": 3.61}}, "agreement_on_the_sign": {"binding per atom, against lone adatoms": "all 3 methods agree"}, "structures_in_r²SCAN+rVV10": {"surface_cell_ang": [[11.53, 0.0], [-5.77, 9.99]], "lowest": {"shape": "planar", "raised_atoms": 0, "distances_between_neighbours_ang": [2.58, 2.58], "each_atom's_nearest_in_the_slab_ang": ["Si 2.35, Si 2.35, Si 2.44, Si 2.45, Si 2.57", "Si 2.31, Si 2.37, Si 2.42, Si 2.44, Si 2.63", "Si 2.31, Si 2.37, Si 2.42, Si 2.44, Si 2.63"], "heights_over_the_clean_slab's_highest_atom_but_H_ang": [-1.46, -2.43, -2.43], "largest_move_of_a_slab_atom_but_H_ang": 0.11, "atoms'_Hirshfeld_moments_muB": [-1.9, 1.9, 1.9], "moment_of_the_cell_muB": 2.0, "highest_filled_and_lowest_empty_level_on_the_mesh_from_the_vacuum_eV": [-4.16, -3.79], "binding_within_the_cluster_lifted_off_and_frozen_eV": 2.93, "binding_of_that_frozen_cluster_to_the_slab_eV": 7.06, "distance_to_its_periodic_image_ang": 7.6, "atoms_from_its_middle_ang": ["Fe 0.77 0.45 0.64", "Fe 0.60 -1.94 -0.32", "Fe -1.38 1.49 -0.32"], "nearest_slab_atoms_ang": ["Si 0.64 -4.14 -1.03", "Si -3.26 2.63 -1.03", "Si 2.66 -0.75 1.38", "Si 0.68 2.68 1.38", "Si -1.32 -0.76 -1.06", "Si 0.65 2.62 -1.00", "Si 2.59 -0.75 -1.00", "Si -1.26 -0.72 1.32", "Si -1.24 1.51 2.12", "Si 0.69 -1.83 2.12", "Si 0.65 0.37 -1.80", "Si 2.59 1.50 2.14", "Si -1.29 -3.00 -1.81", "Si -3.24 0.38 -1.81", "Si -1.30 3.71 -1.80", "Si 2.56 -2.98 -1.80", "Si -3.19 2.60 1.35", "Si 0.66 -4.06 1.35"]}}, "lone_adatom": {"binding_against_the_free_atom_eV": {"r²SCAN+rVV10": 3.21, "PBEsol": 4.35, "rev-vdW-DF2": 3.33}, "in_r²SCAN+rVV10": {"each_atom's_nearest_in_the_slab_ang": ["Si 2.36, Si 2.39, Si 2.39, Si 2.39, Si 2.70, Si 2.70"], "heights_over_the_clean_slab's_highest_atom_but_H_ang": [-1.56], "largest_move_of_a_slab_atom_but_H_ang": 0.04, "bader_charge_e": 0.21, "atoms'_Hirshfeld_moments_muB": [1.9], "moment_of_the_cell_muB": 2.0, "highest_filled_and_lowest_empty_level_on_the_mesh_from_the_vacuum_eV": [-4.52, -3.7]}}, "free_atom's_unpaired_electrons": {"r²SCAN+rVV10": 4.0, "PBEsol": 4.0, "rev-vdW-DF2": 4.0, "HSE06+D3(BJ)": 4.0}, "bulk_metal_cohesive_energy_eV": {"r²SCAN+rVV10": 4.88, "PBEsol": 5.66, "rev-vdW-DF2": 5.03}, "clean_slab_in_r²SCAN+rVV10": {"band_edges_from_the_vacuum_on_a_3x3_mesh_through_Gamma_eV": [-4.92, -3.63]}, "other_runs": "Those of the lone adatom, the clean slab and the other references are in this pair's record of two atoms, and each smaller cluster's in its own.", "notes_on_the_results": {"doubts": ["The lone adatom lies 1.6 Å below the slab's highest atom but H, and so in the surface or a hollow of it.", "An atom of the lowest cluster of 2 lies 2.4 Å below the slab's highest atom but H, and so in the surface or a hollow of it.", "An atom of the lowest cluster lies 2.4 Å below the slab's highest atom but H, and so in the surface or a hollow of it.", "The cluster that the energies use lies wholly beneath the slab's top layer, so they say nothing of how the metal binds to this surface or wets it.", "On the learned potentials, bonds of the slab parted under 100% of the clusters of four that were let down on it. Such structures are many, so a lower one may well have been missed, for the lone adatom too."]}, "run_times": ["relaxations with a learned potential, and not DFT, 2 runs (75 atoms): 9 to 19 s each on one shared H100.", "search for a cluster's structures on the learned potential PET-MAD-S v1.6.0 (75 atoms): 809 s on 8 vCPUs (AMD EPYC).", "search for a cluster's structures on the learned potential PET-OMat-S v1.0.0 (75 atoms): 707 s on 8 vCPUs (AMD EPYC).", "r²SCAN+rVV10 points of a first look at a cluster, in the DFT code, 5 runs (75 atoms): 45 to 61 s each on 8 vCPUs (AMD EPYC).", "r²SCAN+rVV10 points of a first look at a cluster (first steps chosen on PET-MAD-S v1.6.0, corrected to them), in the DFT code (75 atoms): 76 s on 8 vCPUs (AMD EPYC).", "r²SCAN+rVV10 points of a first look at a cluster (first steps chosen on PET-OMat-S v1.0.0, corrected to them), in the DFT code, 2 runs (75 atoms): 50 to 60 s each on 8 vCPUs (AMD EPYC).", "r²SCAN+rVV10 points that relax a cluster, in the DFT code, 3 runs (75 atoms): 50 to 249 s each on 8 vCPUs (AMD EPYC).", "r²SCAN+rVV10 points that relax a cluster (first steps chosen on PET-OMat-S v1.0.0, corrected to them), in the DFT code (75 atoms): 35 s on 8 vCPUs (AMD EPYC).", "r²SCAN+rVV10 points that relax a cluster, with the search for lower states, in the DFT code (75 atoms): 297 s on 16 vCPUs (AMD EPYC).", "search for a cluster's structures at the lone adatom's depth, on the learned potential PET-MAD-S v1.6.0, 2 runs (75 atoms): 100 to 103 s each on 16 vCPUs (AMD EPYC).", "search for a cluster's structures at the lone adatom's depth, on the learned potential PET-OMat-S v1.0.0, 2 runs (75 atoms): 63 to 99 s each on 16 vCPUs (AMD EPYC, Intel Xeon).", "r²SCAN+rVV10 points of a first look at a cluster (first steps chosen on PET-MAD-S v1.6.0, corrected to them), in the DFT code, 3 runs (75 atoms): 17 to 29 s each on one H100.", "r²SCAN+rVV10 points of a first look at a cluster (first steps chosen on PET-OMat-S v1.0.0, corrected to them), in the DFT code, 4 runs (75 atoms): 18 to 30 s each on one H100.", "r²SCAN+rVV10 points that relax a cluster (first steps chosen on PET-MAD-S v1.6.0, corrected to them), in the DFT code (75 atoms): 50 s on one H100.", "r²SCAN+rVV10 points that relax a cluster (first steps chosen on PET-OMat-S v1.0.0, corrected to them), in the DFT code, 2 runs (75 atoms): 35 s each on one H100.", "r²SCAN+rVV10 points that relax a cluster, with the search for lower states (first steps chosen on PET-OMat-S v1.0.0, corrected to them), in the DFT code (75 atoms): 56 s on one H100.", "PBEsol points that relax a cluster, with the search for lower states (first steps chosen on PET-OMat-S v1.0.0, corrected to them), in the DFT code (75 atoms): 45 s on one H100.", "rev-vdW-DF2 points that relax a cluster, with the search for lower states (first steps chosen on PET-OMat-S v1.0.0, corrected to them), in the DFT code (75 atoms): 60 s on one H100.", "r²SCAN+rVV10 single points of a cluster lifted off its slab, with the search for lower states, in the DFT code (3 atoms): 32 s on one H100."]}